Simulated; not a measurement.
{"material": "I4/mmm WSi₂(110) on R3m BaTiO₃(11-20)", "family": "metals on semiconductors and insulators", "design": {"substrate": "BaTiO3 R3m", "film": "WSi2", "fit": 1}, "method": "One abrupt interface between two stoichiometric slabs in vacuum, at 0 K, with the film strained to the substrate. Indices are on the axes of each space group's standard setting. Each crystal was relaxed beforehand in r²SCAN+rVV10 in VASP. The learned potential PET-MAD ranked its faces and endings, and with D3 chose the arrangement, and but for magnetic metals and some other magnets set the film's thinning and inner displacements and each slab's far face, which DFT holds as they are. r²SCAN+rVV10 in our DFT code (PAW, 480 eV, dipole correction) relaxed up to 6 Å on each side of the interface, and the same atoms of each slab alone, for up to three pairs of endings. The values are those of the pair with the highest work of separation less the cost of its two cuts, which is the potential's less what the bare slabs gain in DFT. Band edges are those of the unstrained bulk crystals in HSE06, plus any spin–orbit shift from r²SCAN in VASP, lined up by the atoms' potentials in each slab's middle, and followed to the interface along any field there.", "check_against_measurements": {"summary": "The barriers were compared with published measurements on 249 pairs, whatever face was measured and with a pair's two barriers related by its measured gap, and were 0.45 eV off for electrons and 0.53 for holes (root mean square), with the largest misses on wide gaps. Their differences between two substrates under one metal beat predicting none, though for electrons only narrowly without the gaps of over 5 eV, but those between two metals on one substrate didn't: they were 0.44 eV off against 0.38, though 70% of those measured at 0.2 eV or more had the right sign. The works were compared with those of 62 pairs, mostly from liquid drops on ceramics or glass and then raised by 28% (the median by which the solid metals' calculated surface energies exceed their liquids' measured surface tensions), and were 0.76 J/m² too high on average, most of all on nitrides, SiC and diamond, and their differences were worse than predicting none (1.04 against 0.54 J/m²). The dipole is unchecked. Where two metals' barriers were calculated to differ by 0.65 eV or more, the measured difference was typically a third of that, so a ranking of metals is the calculation's, and may not hold in real contacts. The 25 electron barriers that were calculated at 0.6 eV or less, with 1.5 eV or more for holes, were 0.5 eV too low on average. About a fifth of the library was added after this comparison: most of its magnets, ordered alloys and semimetals, every crystal of over 24 atoms, and those with Pr, Nd or a noble gas. Eleven electron barriers with those metals, seven of them Cr's, were then 0.77 eV off, or 0.43 without Cr on BN, which was 2.2 eV too low. Three more were stopped unfinished.", "properties": {"electron barrier": {"bar": "missed, with an error in a change of substrate of 0.63 eV, against a bar of 0.40 and 1.31 for predicting no change", "least_change_taken_as_resolved": "0.65 eV"}, "hole barrier": {"bar": "missed, with an error in a change of substrate of 0.80 eV, against a bar of 0.40 and 1.71 for predicting no change", "least_change_taken_as_resolved": "0.8 eV"}}, "failed": {"a barrier's change between two metals on one substrate": "an error of 0.44 eV, against a bar of 0.40 and 0.38 for predicting no change", "work of separation": "an error in a change of 1.04 J/m², against a bar of 0.45 and 0.54 for predicting no change"}}, "known_limit": "Against measurements of liquid metals on crystals with a gap, this method's works of separation did worse than predicting no change. They are those of ideal, clean faces, and can be many times the measured ones, above all on diamond, SiC and nitrides.", "warnings": ["Nothing tests how far the two crystals would react in time, or whether this interface could be grown. Other faces, endings or oxygen contents can give very different values."], "caution": "Some of these results are doubtful; see the notes after them.", "substrate": {"formula": "BaTiO3", "space_group": "R3m", "lattice_lengths_A": [5.654, 5.654, 6.944], "face": "(11-20)", "cells_in_the_ending": 1, "outer_planes_before_relaxing": "O, BaTiO at 1.4 Å, O₂ at 2.8 Å (the cut goes through a plane of O₂, and leaves it partly filled, with O)", "on_the_relaxed_bare_face": "each element's outermost atom lies at a depth of 0.0 Å for O, 1.0 Å for Ba and 1.2 Å for Ti", "hse06_gap_eV": 3.67, "r2scan_rvv10_gap_without_spin_orbit_coupling_eV": 2.6, "spin_orbit_coupling_included": true, "bare_ionisation_energy_eV": 7.01, "bare_electron_affinity_eV": 3.35}, "film": {"formula": "WSi2", "space_group": "I4/mmm", "lattice_lengths_A": [3.204, 3.204, 7.795], "face": "(110)", "cells_in_the_ending": 1, "outer_planes_before_relaxing": "WSi₂, WSi₂ at 2.3 Å", "on_the_relaxed_bare_face": "each element's outermost atom lies at a depth of 0.0 Å for Si and 0.1 Å for W", "note": "The lattice lengths are the unstrained crystal's, and the bare levels the strained film's.", "bare_work_function_eV": 4.29}, "fit": "5 cells of WSi₂(110) on 4 of BaTiO₃(11-20), with [3-3-1] along [1-10-1], in 90.7 Å² and 230 atoms; the film is strained by +2.2% and +0.5% in the plane and −0.1% along its normal", "values": {"electron_barrier_eV": 0.26, "hole_barrier_eV": 3.41, "work_of_separation_J_per_m2": 1.53, "shortest_distance_across_A": 2.03, "interface_dipole_eV": 0.69}, "standard_errors": {"electron_barrier_eV": 0.2, "hole_barrier_eV": 0.2, "interface_dipole_eV": 0.2}, "definitions": {"electron_barrier_eV": "The substrate's conduction edge less the Fermi level.", "hole_barrier_eV": "The Fermi level less the substrate's valence edge.", "work_of_separation_J_per_m2": "The energy to part the interface into two relaxed slabs, with the film still strained.", "shortest_distance_across_A": "The shortest distance between an atom of the substrate and one of the film.", "interface_dipole_eV": "How far joining raises the film's levels against the substrate's, from where a common vacuum level puts them.", "standard_errors": "Rough allowances for tied endings, a field in a slab, charge in r²SCAN's bands or a semimetal's gap on the k-mesh. They aren't statistical, and leave out the method's own error."}, "search": ["the learned potential PET-MAD, with D3's dispersion, relaxed 32 placings, and has a work of separation of 1.89 J/m² for this one", "BaTiO₃ ends, before relaxing and in one cell of its face, in O, BaTiO at 1.4 Å, O₂ at 2.8 Å (the cut goes through a plane of O₂, and leaves it partly filled, with O)", "WSi₂ ends, before relaxing and in one cell of its face, in WSi₂, WSi₂ at 2.3 Å"], "other_endings": [], "bonding": "shortest distance across 2.03 Å (W–O, the film's atom first); contacts within 1.17 times their covalent radii and 0.7 Å of both atoms' shortest: W–O 4.4 per nm² at 2.03–2.05 Å, Si–Ba 6.6 per nm² at 3.36–3.48 Å, W–Ba 2.2 per nm² at 3.87–3.88 Å", "structure": {"cell_A": [[-8.003, 0.0, 0.0], [3.971, -11.329, 0.0], [0.0, 0.0, 46.08]], "symbols": "O Ba Ti O O O Ba Ti O O O Ba Ti O O O Ba Ti O O O Ba Ti O O O Ba Ti O O O Ba Ti O O O Ba Ti O O O Ba Ti O O O Ba Ti O O O Ba Ti O O O Ba Ti O O O Ba Ti O O O Ba Ti O O O Ba Ti O O O Ba Ti O O O Ba Ti O O O Ba Ti O O O Ba Ti O O O Ba Ti O O O Ba Ti O O O Ba Ti O O O Ba Ti O O O Ba Ti O O O Ba Ti O O O Ba Ti O O O Ba Ti O O O Ba Ti O O W Si Si W Si Si W Si Si W Si Si W Si Si W Si Si W Si Si W Si Si W Si Si W Si Si W Si Si W Si Si W Si Si W Si Si W Si Si W Si Si W Si Si W Si Si W Si Si W Si Si W Si Si W Si Si W Si Si W Si Si W Si Si W Si Si W Si Si W Si Si W Si Si W Si Si", "substrate_atoms": 140, "positions_from_the_learned_potential_A": [[-2.04, -1.43, 6.69], [-0.02, -0.02, 7.72], [-2.01, -2.63, 7.94], [-0.06, -3.0, 7.86], [-2.05, -1.51, 9.35], [-2.06, -4.42, 9.2], [-0.01, -2.84, 10.72], [-1.96, -5.59, 10.66], [-0.08, -0.05, 10.66], [-2.06, -4.33, 12.08], [-2.05, -1.49, 12.12], [-0.0, -0.0, 13.51], [-1.97, -2.78, 13.51], [-0.08, -2.89, 13.51], [-2.05, -1.49, 14.91], [-2.06, -4.33, 14.94], [-0.01, -2.84, 16.34], [-1.98, -5.61, 16.34], [-0.07, -0.06, 16.34], [-2.06, -4.33, 17.74], [-2.05, -1.49, 17.77], [-0.0, -0.0, 19.17], [-1.97, -2.78, 19.17], [-0.08, -2.89, 19.17], [-2.04, -1.52, 20.61], [-2.05, -4.35, 20.61], [-0.03, -2.85, 21.96], [-1.96, -5.7, 21.95], [-0.07, -0.07, 22.06], [-2.06, -4.29, 23.34], [-2.07, -1.41, 23.58], [-0.0, -0.07, 25.02], [-1.98, -3.06, 24.67], [-0.1, -2.91, 24.74], [-2.06, -4.28, 26.1], [1.94, -7.1, 6.69], [-4.04, -5.69, 7.72], [1.97, -8.3, 7.94], [-4.07, -8.66, 7.86], [1.94, -7.17, 9.35], [1.93, -10.08, 9.2], [-4.03, -8.51, 10.72], [2.03, -11.25, 10.66], [-4.09, -5.72, 10.66], [1.93, -9.99, 12.08], [1.94, -7.16, 12.12], [-4.02, -5.67, 13.51], [2.02, -8.44, 13.51], [-4.09, -8.56, 13.51], [1.94, -7.16, 14.91], [1.93, -9.99, 14.94], [-4.03, -8.5, 16.34], [2.01, -11.27, 16.34], [-4.08, -5.73, 16.34], [1.93, -9.99, 17.74], [1.94, -7.16, 17.77], [-4.02, -5.67, 19.17], [2.02, -8.44, 19.17], [-4.09, -8.56, 19.17], [1.94, -7.13, 20.57], [1.94, -9.98, 20.69], [-4.06, -8.52, 21.96], [2.03, -11.3, 22.11], [-4.1, -5.72, 22.02], [1.96, -10.03, 23.54], [1.94, -7.15, 23.34], [-4.03, -5.7, 24.95], [1.9, -8.33, 24.7], [-4.06, -8.53, 24.74], [1.97, -7.1, 26.09], [-6.04, -1.43, 6.69], [-4.02, -0.02, 7.72], [-6.01, -2.63, 7.94], [-4.06, -3.0, 7.86], [-6.05, -1.51, 9.35], [-6.06, -4.42, 9.2], [-4.01, -2.84, 10.72], [-5.96, -5.59, 10.66], [-4.08, -0.05, 10.66], [-6.06, -4.33, 12.08], [-6.05, -1.49, 12.12], [-4.0, -0.0, 13.51], [-5.97, -2.78, 13.51], [-4.08, -2.89, 13.51], [-6.05, -1.49, 14.91], [-6.06, -4.33, 14.94], [-4.01, -2.84, 16.34], [-5.98, -5.61, 16.34], [-4.07, -0.06, 16.34], [-6.06, -4.33, 17.74], [-6.05, -1.49, 17.77], [-4.0, -0.0, 19.17], [-5.97, -2.78, 19.17], [-4.08, -2.89, 19.17], [-6.04, -1.46, 20.59], [-6.05, -4.29, 20.66], [-3.98, -2.85, 21.95], [-5.97, -5.62, 21.99], [-4.09, -0.05, 22.04], [-6.08, -4.41, 23.52], [-6.05, -1.45, 23.4], [-4.05, -0.03, 25.0], [-5.96, -2.77, 24.64], [-4.08, -2.92, 24.74], [-6.08, -1.84, 26.17], [-2.06, -7.1, 6.69], [-0.03, -5.69, 7.72], [-2.03, -8.3, 7.94], [-0.07, -8.66, 7.86], [-2.06, -7.17, 9.35], [-2.07, -10.08, 9.2], [-0.03, -8.51, 10.72], [-1.97, -11.25, 10.66], [-0.09, -5.72, 10.66], [-2.07, -9.99, 12.08], [-2.06, -7.16, 12.12], [-0.02, -5.67, 13.51], [-1.99, -8.44, 13.51], [-0.09, -8.56, 13.51], [-2.06, -7.16, 14.91], [-2.07, -9.99, 14.94], [-0.03, -8.5, 16.34], [-1.99, -11.27, 16.34], [-0.08, -5.73, 16.34], [-2.07, -9.99, 17.74], [-2.06, -7.16, 17.77], [-0.02, -5.67, 19.17], [-1.99, -8.44, 19.17], [-0.09, -8.56, 19.17], [-2.06, -7.16, 20.62], [-2.07, -9.98, 20.62], [-0.02, -8.53, 21.97], [-5.95, -0.01, 21.92], [-0.09, -5.72, 22.01], [-2.07, -10.0, 23.41], [-2.04, -7.04, 23.55], [-0.06, -5.71, 24.98], [-2.14, -8.65, 24.63], [0.02, -8.54, 24.74], [-2.02, -9.53, 26.19], [-4.07, -10.21, 39.24], [2.58, -7.92, 39.39], [-6.69, -1.17, 39.39], [-6.05, -2.28, 37.06], [-7.38, -0.01, 37.13], [-4.73, -9.08, 37.13], [-4.07, -10.21, 34.86], [2.59, -7.94, 34.86], [-6.71, -1.16, 34.86], [-6.06, -2.29, 32.62], [-7.39, -0.0, 32.64], [-4.74, -9.08, 32.64], [-4.07, -10.19, 30.43], [2.6, -7.93, 30.33], [-6.71, -1.15, 30.39], [-2.06, -9.13, 28.16], [-7.44, -0.0, 28.26], [-4.72, -9.15, 28.08], [-0.05, -3.42, 39.24], [-1.41, -1.12, 39.39], [1.3, -5.71, 39.39], [1.94, -6.81, 37.06], [0.61, -4.54, 37.13], [-0.71, -2.28, 37.13], [-0.05, -3.42, 34.86], [-1.39, -1.14, 34.86], [1.28, -5.69, 34.86], [1.94, -6.81, 32.61], [0.6, -4.54, 32.62], [-0.71, -2.29, 32.63], [-0.05, -3.42, 30.38], [-1.39, -1.15, 30.39], [1.28, -5.68, 30.34], [-6.06, -2.22, 28.16], [0.61, -4.49, 28.12], [-0.72, -2.26, 28.14], [-4.05, -1.15, 39.24], [-1.43, -10.18, 39.39], [-2.7, -3.44, 39.39], [-2.06, -4.55, 37.06], [-3.39, -2.28, 37.13], [-4.71, -0.02, 37.13], [-4.05, -1.15, 34.86], [-1.42, -10.2, 34.86], [-2.71, -3.42, 34.86], [-2.06, -4.55, 32.61], [-3.39, -2.28, 32.64], [-4.7, -0.02, 32.64], [-4.05, -1.16, 30.43], [-1.41, -10.2, 30.4], [-2.72, -3.42, 30.33], [-2.04, -0.01, 28.26], [-3.4, -2.21, 28.08], [-4.65, -0.02, 28.26], [-0.06, -7.95, 39.24], [-1.42, -5.65, 39.39], [1.29, -10.24, 39.39], [-2.04, -0.02, 37.06], [0.59, -9.08, 37.13], [-0.73, -6.82, 37.13], [-0.07, -7.95, 34.86], [-1.4, -5.67, 34.86], [1.27, -10.22, 34.86], [-2.04, -0.01, 32.63], [0.59, -9.06, 32.63], [-0.72, -6.82, 32.62], [-0.07, -7.94, 30.39], [-1.4, -5.67, 30.34], [1.27, -10.21, 30.39], [1.95, -6.82, 28.11], [0.61, -9.09, 28.15], [-0.72, -6.87, 28.13], [-4.06, -5.68, 39.24], [-5.41, -3.39, 39.39], [-2.71, -7.97, 39.39], [-2.07, -9.08, 37.06], [-3.4, -6.81, 37.13], [-4.72, -4.55, 37.13], [-4.06, -5.68, 34.86], [-5.4, -3.4, 34.86], [-2.73, -7.96, 34.86], [-2.07, -9.07, 32.63], [-3.4, -6.8, 32.62], [-4.72, -4.56, 32.62], [-4.06, -5.68, 30.37], [-5.39, -3.41, 30.36], [-2.73, -7.95, 30.36], [-2.07, -4.53, 28.1], [-3.4, -6.82, 28.14], [-4.72, -4.53, 28.13]], "relaxed_positions_A": [[-2.04, -1.43, 6.69], [-0.02, -0.02, 7.72], [-2.01, -2.63, 7.94], [-0.06, -3.0, 7.86], [-2.05, -1.51, 9.35], [-2.06, -4.42, 9.2], [-0.01, -2.84, 10.72], [-1.96, -5.59, 10.66], [-0.08, -0.05, 10.66], [-2.06, -4.33, 12.08], [-2.05, -1.49, 12.12], [-0.0, -0.0, 13.51], [-1.97, -2.78, 13.51], [-0.08, -2.89, 13.51], [-2.05, -1.49, 14.91], [-2.06, -4.33, 14.94], [-0.01, -2.84, 16.34], [-1.98, -5.61, 16.34], [-0.07, -0.06, 16.34], [-2.06, -4.33, 17.74], [-2.05, -1.49, 17.77], [-0.0, -0.0, 19.17], [-1.97, -2.78, 19.17], [-0.08, -2.89, 19.17], [-2.04, -1.5, 20.6], [-2.05, -4.34, 20.59], [-0.05, -2.85, 21.96], [-1.96, -5.69, 21.96], [-0.07, -0.05, 22.04], [-2.06, -4.26, 23.33], [-2.05, -1.4, 23.54], [0.01, -0.03, 24.97], [-2.04, -3.03, 24.68], [-0.06, -2.89, 24.73], [-2.06, -4.27, 26.07], [1.94, -7.1, 6.69], [-4.04, -5.69, 7.72], [1.97, -8.3, 7.94], [-4.07, -8.66, 7.86], [1.94, -7.17, 9.35], [1.93, -10.08, 9.2], [-4.03, -8.51, 10.72], [2.03, -11.25, 10.66], [-4.09, -5.72, 10.66], [1.93, -9.99, 12.08], [1.94, -7.16, 12.12], [-4.02, -5.67, 13.51], [2.02, -8.44, 13.51], [-4.09, -8.56, 13.51], [1.94, -7.16, 14.91], [1.93, -9.99, 14.94], [-4.03, -8.5, 16.34], [2.01, -11.27, 16.34], [-4.08, -5.73, 16.34], [1.93, -9.99, 17.74], [1.94, -7.16, 17.77], [-4.02, -5.67, 19.17], [2.02, -8.44, 19.17], [-4.09, -8.56, 19.17], [1.94, -7.11, 20.55], [1.93, -9.97, 20.67], [-4.05, -8.52, 21.96], [2.03, -11.31, 22.09], [-4.1, -5.71, 22.0], [1.94, -10.02, 23.52], [1.94, -7.14, 23.32], [-4.04, -5.7, 24.92], [1.95, -8.34, 24.69], [-4.08, -8.52, 24.74], [1.95, -7.1, 26.07], [-6.04, -1.43, 6.69], [-4.02, -0.02, 7.72], [-6.01, -2.63, 7.94], [-4.06, -3.0, 7.86], [-6.05, -1.51, 9.35], [-6.06, -4.42, 9.2], [-4.01, -2.84, 10.72], [-5.96, -5.59, 10.66], [-4.08, -0.05, 10.66], [-6.06, -4.33, 12.08], [-6.05, -1.49, 12.12], [-4.0, -0.0, 13.51], [-5.97, -2.78, 13.51], [-4.08, -2.89, 13.51], [-6.05, -1.49, 14.91], [-6.06, -4.33, 14.94], [-4.01, -2.84, 16.34], [-5.98, -5.61, 16.34], [-4.07, -0.06, 16.34], [-6.06, -4.33, 17.74], [-6.05, -1.49, 17.77], [-4.0, -0.0, 19.17], [-5.97, -2.78, 19.17], [-4.08, -2.89, 19.17], [-6.05, -1.45, 20.57], [-6.06, -4.27, 20.65], [-3.99, -2.85, 21.96], [-5.96, -5.63, 21.99], [-4.09, -0.04, 22.02], [-6.06, -4.4, 23.53], [-6.05, -1.44, 23.37], [-4.06, -0.05, 24.96], [-6.05, -2.75, 24.64], [-4.04, -2.9, 24.74], [-6.05, -1.75, 26.15], [-2.06, -7.1, 6.69], [-0.03, -5.69, 7.72], [-2.03, -8.3, 7.94], [-0.07, -8.66, 7.86], [-2.06, -7.17, 9.35], [-2.07, -10.08, 9.2], [-0.03, -8.51, 10.72], [-1.97, -11.25, 10.66], [-0.09, -5.72, 10.66], [-2.07, -9.99, 12.08], [-2.06, -7.16, 12.12], [-0.02, -5.67, 13.51], [-1.99, -8.44, 13.51], [-0.09, -8.56, 13.51], [-2.06, -7.16, 14.91], [-2.07, -9.99, 14.94], [-0.03, -8.5, 16.34], [-1.99, -11.27, 16.34], [-0.08, -5.73, 16.34], [-2.07, -9.99, 17.74], [-2.06, -7.16, 17.77], [-0.02, -5.67, 19.17], [-1.99, -8.44, 19.17], [-0.09, -8.56, 19.17], [-2.06, -7.15, 20.61], [-2.07, -9.97, 20.6], [-0.01, -8.53, 21.96], [-5.95, -0.0, 21.9], [-0.09, -5.71, 22.01], [-2.07, -9.97, 23.38], [-2.06, -7.02, 23.55], [-0.05, -5.7, 24.95], [-2.04, -8.65, 24.63], [-0.03, -8.53, 24.73], [-2.06, -9.62, 26.16], [-4.07, -10.22, 39.3], [2.58, -7.92, 39.45], [-6.69, -1.18, 39.44], [-6.05, -2.28, 37.11], [-7.38, -0.01, 37.18], [-4.73, -9.08, 37.18], [-4.07, -10.22, 34.92], [2.6, -7.94, 34.92], [-6.71, -1.16, 34.92], [-6.05, -2.29, 32.66], [-7.38, -0.01, 32.67], [-4.73, -9.08, 32.67], [-4.06, -10.2, 30.45], [2.59, -7.94, 30.36], [-6.7, -1.17, 30.41], [-2.07, -9.16, 28.13], [-7.47, -0.01, 28.3], [-4.73, -9.18, 28.12], [-0.05, -3.42, 39.3], [-1.4, -1.12, 39.45], [1.3, -5.71, 39.44], [1.94, -6.82, 37.11], [0.61, -4.55, 37.18], [-0.71, -2.29, 37.18], [-0.05, -3.42, 34.92], [-1.39, -1.14, 34.92], [1.28, -5.69, 34.92], [1.94, -6.81, 32.65], [0.61, -4.55, 32.65], [-0.71, -2.3, 32.66], [-0.05, -3.42, 30.4], [-1.39, -1.15, 30.4], [1.28, -5.68, 30.35], [-6.05, -2.2, 28.13], [0.62, -4.47, 28.11], [-0.72, -2.27, 28.14], [-4.04, -1.15, 39.3], [-1.43, -10.19, 39.45], [-2.69, -3.44, 39.44], [-2.05, -4.55, 37.11], [-3.39, -2.28, 37.18], [-4.71, -0.02, 37.18], [-4.05, -1.15, 34.92], [-1.41, -10.2, 34.92], [-2.71, -3.43, 34.92], [-2.05, -4.55, 32.65], [-3.39, -2.29, 32.67], [-4.71, -0.03, 32.67], [-4.06, -1.17, 30.45], [-1.42, -10.2, 30.41], [-2.71, -3.43, 30.36], [-2.04, -0.02, 28.26], [-3.38, -2.19, 28.12], [-4.62, -0.02, 28.29], [-0.06, -7.95, 39.3], [-1.42, -5.66, 39.45], [1.29, -10.24, 39.44], [-2.04, -0.02, 37.11], [0.6, -9.08, 37.18], [-0.72, -6.82, 37.18], [-0.06, -7.95, 34.92], [-1.4, -5.67, 34.92], [1.27, -10.22, 34.92], [-2.04, -0.02, 32.66], [0.6, -9.07, 32.66], [-0.72, -6.82, 32.65], [-0.07, -7.95, 30.41], [-1.39, -5.68, 30.35], [1.27, -10.22, 30.4], [1.94, -6.84, 28.09], [0.61, -9.1, 28.14], [-0.73, -6.9, 28.11], [-4.06, -5.68, 39.3], [-5.41, -3.39, 39.45], [-2.71, -7.97, 39.44], [-2.07, -9.08, 37.11], [-3.4, -6.81, 37.18], [-4.72, -4.55, 37.18], [-4.06, -5.68, 34.92], [-5.4, -3.41, 34.92], [-2.72, -7.96, 34.92], [-2.07, -9.08, 32.67], [-3.4, -6.81, 32.65], [-4.72, -4.56, 32.65], [-4.06, -5.68, 30.39], [-5.39, -3.41, 30.37], [-2.73, -7.95, 30.37], [-2.05, -4.53, 28.09], [-3.4, -6.81, 28.14], [-4.72, -4.56, 28.14]], "largest_force_eV_per_A": 0.074}, "notes_on_the_results": {"warnings": ["BaTiO₃'s bare levels, and so the dipole, are those of its partly filled plane, and may be far from a real surface's. So may the line-up, where the crystals hardly bond.", "The Fermi level has reached r²SCAN's own conduction band, whose carriers hold it back, so the barriers are less sure. The edges are read just behind the relaxed atoms.", "The joined cell has rearranged, moving an atom of O in BaTiO₃ by 2.8 Å, and another search could end elsewhere."]}, "run_times": ["structure search with the learned potential PET-MAD and D3 (230 atoms): 464 s on 16 vCPUs (Intel Xeon).", "r²SCAN+rVV10 potentials and edges of a bulk crystal in our DFT code (5 atoms): 8 s on 16 vCPUs (Intel Xeon).", "HSE06 band edges of a bulk crystal in our DFT code (5 atoms): 6 s on 16 vCPUs (AMD EPYC).", "r²SCAN+rVV10 relaxation of a slab in our DFT code, 3 runs (90 to 230 atoms): 105 to 1,103 s each on 16 vCPUs (AMD EPYC, Intel Xeon).", "r²SCAN+rVV10 single point of a slab in our DFT code (230 atoms): 255 s on 60 vCPUs (AMD EPYC).", "r²SCAN+rVV10 single point of a slab in our DFT code, 2 runs (90 to 140 atoms): 98 to 241 s each on 16 vCPUs (AMD EPYC)."]}